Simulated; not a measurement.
{"formula": "Ba3Al2Bi4", "space_group": "C2/c", "property": "band gap", "method": {"name": "HSE06, without phonons or spin–orbit coupling, but for the values that name the coupling", "program": "dft", "known_error": "In our tests on 56 compounds of Tl, Pb or Bi, HSE06 without spin–orbit coupling missed the measured gap by 0.5 eV on average, and was usually too wide."}, "notes": ["The change that spin–orbit coupling makes to the gap is from HSE06 made self-consistent with it.", "The gap with the coupling is the one to compare with measurement.", "In our tests on 16 gaps under 4 eV, HSE06 with the coupling was 0.2 eV narrower than measured on average, and it can be 1 eV narrower in an ionic crystal.", "The remaining notes are on the crystal's structure and ground state.", "The ground state's two gaps alone don't show whether spin–orbit coupling has inverted the bands."], "caution": "Some of these results are doubtful; see the notes after them.", "values": {"band_gap_eV": 0.79, "gap_type": "direct", "valence_top_at": "Γ", "conduction_bottom_at": "Γ", "least_direct_gap_eV": 0.79, "band_gap_with_spin_orbit_eV": 0.32, "least_direct_gap_with_spin_orbit_eV": 0.32}, "structure": {"cell": {"a": 15.232, "b": 11.763, "c": 7.589, "beta": 90.78}, "sites": [["Ba", "4e", 0, 0.0995, 0.25], ["Ba", "8f", 0.125, 0.3744, 0.5438], ["Al", "8f", 0.2057, 0.1227, 0.9296], ["Bi", "8f", 0.1155, 0.3228, 0.029], ["Bi", "8f", 0.1589, 0.0838, 0.5816]], "relaxed_in": "r²SCAN+rVV10", "starting_structure": "a guess, made by putting other elements into a known structure and scaling its cell"}, "ground_state": {"method": "r²SCAN+rVV10", "program": "dft", "energy_above_hull_meV_per_atom": 30, "band_gap_eV": 0.68, "band_gap_with_spin_orbit_eV": 0.27, "magnetic_order": "none"}, "notes_on_the_results": {"notes": ["In so narrow a gap the coupling may have inverted the bands, which this calculation doesn't check."]}, "run_times": {"this_property": ["HSE06 single point with band energies, 2 runs (18 atoms): 24 s (16 k-points, bands at 1 k-point) and 30 s (18 k-points, bands at 5 k-points) on 32 vCPUs (AMD EPYC).", "HSE06 single point with band energies (18 atoms, 9 k-points, bands at 6 k-points): 28 s on 16 vCPUs (AMD EPYC).", "HSE06+SOC single point (18 atoms, 18 k-points): 2.0 min on 32 vCPUs (AMD EPYC).", "HSE06+SOC single point with band energies, 2 runs (18 atoms, 18 k-points, bands at 5 k-points): 3.0 to 3.1 min each on 32 vCPUs (AMD EPYC).", "Together these used 4.9 vCPU-hours."]}}